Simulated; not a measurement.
{"material": "Fm-3m CeO₂(110) on I-42d ZnGeAs₂(110)", "family": "junctions of semiconductors and insulators", "design": {"substrate": "ZnGeAs2", "film": "CeO2", "fit": 1}, "method": "One abrupt interface between two stoichiometric slabs in vacuum, at 0 K, with the film strained to the substrate. Indices are on the axes of each space group's standard setting. Each crystal was relaxed beforehand in r²SCAN+rVV10 in VASP. The learned potential PET-MAD ranked its faces and endings, and with D3 chose the arrangement, and but for magnetic metals and some other magnets set the film's thinning and inner displacements and each slab's far face, which DFT holds as they are. r²SCAN+rVV10 in our DFT code (PAW, 480 eV, dipole correction) relaxed up to 6 Å on each side of the interface, and the same atoms of each slab alone, for up to three pairs of endings. The values are those of the pair with the highest work of separation less the cost of its two cuts, which is the potential's less what the bare slabs gain in DFT. Band edges are those of the unstrained bulk crystals in HSE06, plus any spin–orbit shift from r²SCAN in VASP, lined up by the atoms' potentials in each slab's middle, and followed to the interface along any field there.", "check_against_measurements": {"summary": "The valence offsets were compared with published measurements on 103 pairs, whatever face was measured, and the conduction offsets on 40, many of them derived from measured gaps. They were 0.91 and 0.93 eV off (root mean square). Half of the valence offsets were within 0.38 eV, but 19 missed by over 1 eV, and the worst by 3.9 eV. Sorted afterwards, those with a face that is said to be made neutral by a partly filled plane, or with a warning of a field, did no better than predicting no change, and those with a gap of over 6 eV were about 1.2 eV off. The work and the dipole are unchecked. About a fifth of the library was added after this comparison: most of its magnets, ordered alloys and semimetals, every crystal of over 24 atoms, and those with Pr, Nd or a noble gas.", "properties": {"valence offset": {"bar": "missed, with a mean error in a change of 0.92 eV, against a bar of 0.35 and 1.76 for predicting no change", "least_change_taken_as_resolved": "0.95 eV"}, "conduction offset": {"bar": "missed, with a mean error in a change of 0.70 eV, against a bar of 0.35 and 1.42 for predicting no change", "least_change_taken_as_resolved": "0.95 eV"}}}, "known_limit": "Our DFT code often warns that a k-mesh, which is shifted off Γ, lacks the crystal's symmetry. For 107 bulk crystals with that warning, the HSE06 gaps were within 0.1 eV of VASP's. Its effect on the slabs is untested.", "warnings": ["Nothing tests how far the two crystals would react in time, or whether this interface could be grown. Other faces, endings or oxygen contents can give very different values."], "caution": "Some of these results are doubtful; see the notes after them.", "substrate": {"formula": "ZnGeAs2", "space_group": "I-42d", "lattice_lengths_A": [5.655, 5.655, 11.166], "face": "(110)", "cells_in_the_ending": 1, "outer_planes_before_relaxing": "ZnGeAs₂, ZnGeAs₂ at 2.0 Å", "on_the_relaxed_bare_face": "each element's outermost atom lies at a depth of 0.0 Å for As, 0.8 Å for Zn and 0.8 Å for Ge", "hse06_gap_eV": 1.02, "r2scan_rvv10_gap_without_spin_orbit_coupling_eV": 0.65, "spin_orbit_coupling_included": true, "bare_ionisation_energy_eV": 5.15, "bare_electron_affinity_eV": 4.12}, "film": {"formula": "CeO2", "space_group": "Fm-3m", "lattice_lengths_A": [5.422, 5.422, 5.422], "face": "(110)", "cells_in_the_ending": 1, "outer_planes_before_relaxing": "CeO₂, CeO₂ at 1.9 Å", "on_the_relaxed_bare_face": "each element's outermost atom lies at a depth of 0.0 Å for O and 0.1 Å for Ce", "note": "The lattice lengths are the unstrained crystal's, and the bare levels the strained film's.", "hse06_gap_eV": 3.48, "r2scan_rvv10_gap_without_spin_orbit_coupling_eV": 2.23, "spin_orbit_coupling_included": true, "bare_ionisation_energy_eV": 6.15, "bare_electron_affinity_eV": 2.68}, "fit": "2 cells of CeO₂(110) on 1 of ZnGeAs₂(110), with [1-12] along [1-11], in 44.6 Å² and 108 atoms; the film is strained by +4.3% and +3.0% in the plane and −3.1% along its normal", "values": {"valence_offset_eV": -2.74, "conduction_offset_eV": -0.29, "work_of_separation_J_per_m2": 1.37, "shortest_distance_across_A": 1.81, "interface_dipole_eV": -1.73, "alignment": "staggered (type II), with the lower conduction edge in CeO₂ and the higher valence edge in ZnGeAs₂"}, "standard_errors": {"valence_offset_eV": 0.2, "conduction_offset_eV": 0.2, "interface_dipole_eV": 0.2}, "definitions": {"valence_offset_eV": "The film's valence edge less the substrate's.", "conduction_offset_eV": "The film's conduction edge less the substrate's.", "work_of_separation_J_per_m2": "The energy to part the interface into two relaxed slabs, with the film still strained.", "shortest_distance_across_A": "The shortest distance between an atom of the substrate and one of the film.", "interface_dipole_eV": "How far joining raises the film's levels against the substrate's, from where a common vacuum level puts them.", "standard_errors": "Rough allowances for tied endings, a field in a slab, charge in r²SCAN's bands or a semimetal's gap on the k-mesh. They aren't statistical, and leave out the method's own error."}, "search": ["the learned potential PET-MAD, with D3's dispersion, relaxed 32 placings, and has a work of separation of 1.54 J/m² for this one", "ZnGeAs₂ ends, before relaxing and in one cell of its face, in ZnGeAs₂, ZnGeAs₂ at 2.0 Å", "CeO₂ ends, before relaxing and in one cell of its face, in CeO₂, CeO₂ at 1.9 Å"], "other_endings": [], "bonding": "shortest distance across 1.81 Å (O–Ge, the film's atom first); contacts within 1.17 times their covalent radii and 0.7 Å of both atoms' shortest: O–Ge 2.2 per nm² at 1.81 Å, O–Zn 2.2 per nm² at 1.98 Å, Ce–As 4.5 per nm² at 2.98–3.05 Å", "structure": {"cell_A": [[6.867, 0.0, 0.0], [-2.21, 6.502, 0.0], [0.0, 0.0, 56.0]], "symbols": "As Zn Ge As As Zn Ge As As Zn Ge As As Zn Ge As As Zn Ge As As Zn Ge As As Zn Ge As As Zn Ge As As Zn Ge As As Zn Ge As As Zn Ge As As Zn Ge As Ce O O Ce O O Ce O O Ce O O Ce O O Ce O O Ce O O Ce O O Ce O O Ce O O Ce O O Ce O O Ce O O Ce O O Ce O O Ce O O Ce O O Ce O O Ce O O Ce O O", "substrate_atoms": 48, "positions_from_the_learned_potential_A": [[1.35, 3.98, 7.5], [-0.75, 3.07, 8.28], [1.51, 6.15, 8.3], [5.85, 0.65, 7.74], [2.32, 0.85, 9.85], [2.26, 3.31, 9.72], [-2.17, 6.49, 9.83], [4.6, 4.05, 9.87], [5.75, 0.8, 11.86], [1.24, 6.5, 11.87], [5.75, 3.24, 11.86], [1.19, 4.05, 11.84], [4.63, 4.06, 13.85], [0.0, -0.0, 13.86], [2.33, 3.25, 13.86], [2.3, 0.81, 13.86], [1.2, 4.07, 15.85], [-1.11, 3.25, 15.85], [3.43, -0.0, 15.85], [5.73, 0.81, 15.86], [2.3, 0.81, 17.85], [2.33, 3.25, 17.85], [0.0, -0.0, 17.85], [4.63, 4.07, 17.86], [5.73, 0.81, 19.85], [1.22, 6.5, 19.85], [-1.11, 3.25, 19.85], [1.19, 4.06, 19.86], [4.63, 4.06, 21.85], [0.0, -0.0, 21.85], [2.33, 3.25, 21.85], [2.3, 0.81, 21.86], [1.2, 4.07, 23.85], [-1.11, 3.25, 23.85], [3.43, 0.0, 23.85], [5.73, 0.81, 23.85], [2.29, 0.83, 25.83], [2.32, 3.27, 25.89], [6.85, 0.01, 25.89], [4.63, 4.07, 25.81], [5.69, 0.81, 27.88], [3.38, 0.0, 27.83], [-1.08, 3.26, 27.79], [1.22, 4.07, 27.89], [4.68, 4.05, 29.76], [-2.15, 6.5, 29.88], [2.46, 3.09, 29.81], [2.33, 0.74, 29.82], [-1.5, 5.97, 48.37], [2.93, 0.33, 48.5], [3.16, 5.09, 48.5], [-0.4, 2.72, 46.86], [6.43, 0.29, 46.72], [-0.38, 5.17, 46.71], [-1.51, 5.98, 44.81], [3.0, 0.29, 44.86], [0.74, 1.91, 44.86], [1.92, 5.98, 43.02], [6.43, 0.29, 43.02], [-0.37, 5.16, 43.02], [-1.51, 5.98, 41.17], [5.33, 3.54, 41.17], [0.73, 1.91, 41.17], [-0.4, 2.73, 39.31], [6.43, 0.29, 39.31], [-0.37, 5.16, 39.31], [-1.51, 5.98, 37.45], [3.0, 0.29, 37.45], [3.06, 5.16, 37.45], [-0.4, 2.74, 35.65], [6.45, 0.28, 35.55], [-0.34, 5.15, 35.6], [-1.5, 5.96, 33.68], [2.94, 0.36, 33.79], [0.69, 2.01, 33.63], [-0.53, 2.75, 32.03], [6.3, 0.33, 31.7], [-0.27, 5.04, 32.16], [3.04, 2.72, 48.37], [5.26, 3.59, 48.5], [0.84, 1.84, 48.5], [1.93, 5.97, 46.86], [1.9, 3.54, 46.72], [4.16, 1.92, 46.71], [3.03, 2.73, 44.81], [5.33, 3.54, 44.86], [3.07, 5.16, 44.86], [-0.4, 2.73, 43.02], [1.89, 3.54, 43.02], [4.17, 1.91, 43.02], [3.03, 2.73, 41.17], [3.0, 0.29, 41.17], [3.06, 5.16, 41.17], [1.92, 5.98, 39.31], [1.89, 3.54, 39.31], [4.17, 1.91, 39.31], [3.03, 2.73, 37.45], [5.33, 3.54, 37.45], [0.73, 1.91, 37.45], [1.91, 5.98, 35.65], [1.91, 3.52, 35.6], [4.18, 1.9, 35.61], [3.06, 2.71, 33.75], [5.24, 3.58, 33.82], [2.95, 5.17, 33.66], [1.86, 6.08, 32.02], [1.85, 3.66, 31.39], [4.24, 1.9, 32.11]], "relaxed_positions_A": [[1.35, 3.98, 7.5], [-0.75, 3.07, 8.28], [1.51, 6.15, 8.3], [5.85, 0.65, 7.74], [2.32, 0.85, 9.85], [2.26, 3.31, 9.72], [-2.17, 6.49, 9.83], [4.6, 4.05, 9.87], [5.75, 0.8, 11.86], [1.24, 6.5, 11.87], [5.75, 3.24, 11.86], [1.19, 4.05, 11.84], [4.63, 4.06, 13.85], [0.0, 0.0, 13.86], [2.33, 3.25, 13.86], [2.3, 0.81, 13.86], [1.2, 4.07, 15.85], [-1.11, 3.25, 15.85], [3.43, 0.0, 15.85], [5.73, 0.81, 15.86], [2.3, 0.81, 17.85], [2.33, 3.25, 17.85], [0.0, 0.0, 17.85], [4.63, 4.07, 17.86], [5.73, 0.81, 19.85], [1.22, 6.5, 19.85], [-1.11, 3.25, 19.85], [1.19, 4.06, 19.86], [4.63, 4.06, 21.85], [0.0, 0.0, 21.85], [2.33, 3.25, 21.85], [2.3, 0.81, 21.86], [1.2, 4.07, 23.85], [-1.11, 3.25, 23.85], [3.43, 0.0, 23.85], [5.73, 0.81, 23.85], [2.29, 0.82, 25.83], [2.32, 3.26, 25.88], [6.86, 0.0, 25.88], [4.63, 4.07, 25.82], [5.71, 0.81, 27.88], [3.4, -0.01, 27.81], [-1.07, 3.25, 27.79], [1.23, 4.05, 27.91], [4.68, 4.03, 29.77], [-2.14, 6.48, 29.89], [2.46, 3.08, 29.83], [2.35, 0.72, 29.83], [-1.54, 6.0, 48.38], [2.9, 0.36, 48.5], [3.13, 5.11, 48.5], [-0.43, 2.75, 46.86], [6.4, 0.31, 46.72], [-0.42, 5.19, 46.72], [-1.54, 6.0, 44.81], [2.96, 0.31, 44.86], [0.71, 1.93, 44.86], [1.89, 6.0, 43.03], [6.4, 0.31, 43.03], [-0.41, 5.19, 43.03], [-1.54, 6.0, 41.17], [5.29, 3.56, 41.17], [0.7, 1.93, 41.17], [-0.44, 2.75, 39.31], [6.4, 0.31, 39.31], [-0.41, 5.19, 39.31], [-1.54, 6.0, 37.46], [2.96, 0.31, 37.46], [3.03, 5.19, 37.46], [-0.44, 2.76, 35.63], [6.42, 0.3, 35.55], [-0.38, 5.17, 35.61], [-1.53, 5.99, 33.68], [2.89, 0.38, 33.81], [0.67, 2.02, 33.65], [-0.55, 2.77, 32.02], [6.3, 0.34, 31.72], [-0.27, 5.05, 32.17], [3.0, 2.75, 48.38], [5.23, 3.61, 48.5], [0.8, 1.86, 48.5], [1.89, 6.0, 46.86], [1.86, 3.56, 46.72], [4.12, 1.94, 46.72], [3.0, 2.75, 44.81], [5.29, 3.56, 44.86], [3.04, 5.18, 44.86], [-0.44, 2.75, 43.03], [1.86, 3.56, 43.03], [4.13, 1.93, 43.03], [3.0, 2.75, 41.17], [2.96, 0.31, 41.17], [3.03, 5.19, 41.17], [1.89, 6.0, 39.31], [1.86, 3.56, 39.31], [4.13, 1.93, 39.31], [3.0, 2.75, 37.46], [5.29, 3.56, 37.46], [0.7, 1.93, 37.46], [1.87, 6.0, 35.63], [1.88, 3.54, 35.6], [4.15, 1.92, 35.61], [3.02, 2.74, 33.73], [5.21, 3.6, 33.82], [2.94, 5.19, 33.67], [1.83, 6.1, 32.01], [1.85, 3.64, 31.43], [4.23, 1.9, 32.12]], "largest_force_eV_per_A": 0.016}, "notes_on_the_results": {"warnings": ["In r²SCAN's narrower gaps the two crystals' bands overlap, so charge that passes between them may make the offsets too small."]}, "run_times": ["structure search with the learned potential PET-MAD and D3 (108 atoms): 296 s on 16 vCPUs (AMD EPYC).", "r²SCAN+rVV10 potentials and edges of a bulk crystal in our DFT code (8 atoms): 7 s on 16 vCPUs (Intel Xeon).", "HSE06 band edges of a bulk crystal in our DFT code (8 atoms): 28 s on 16 vCPUs (Intel Xeon).", "r²SCAN+rVV10 potentials and edges of a bulk crystal in our DFT code (3 atoms): 14 s on 16 vCPUs (AMD EPYC).", "HSE06 band edges of a bulk crystal in our DFT code (3 atoms): 74 s on 16 vCPUs (AMD EPYC).", "r²SCAN+rVV10 relaxation of a slab in our DFT code, 2 runs (60 to 108 atoms): 1,240 to 6,184 s each on 16 vCPUs (AMD EPYC).", "r²SCAN+rVV10 single point of a slab in our DFT code, 2 runs (60 to 108 atoms): 462 to 2,026 s each on 16 vCPUs (AMD EPYC, Intel Xeon).", "r²SCAN+rVV10 relaxation of a slab in our DFT code (48 atoms): 67 s on 16 vCPUs (AMD EPYC).", "r²SCAN+rVV10 single point of a slab in our DFT code (48 atoms): 30 s on 16 vCPUs (AMD EPYC)."]}